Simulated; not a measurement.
{"formula": "PbCe2Si2S8", "space_group": "Cc", "property": "orbital make-up of the electronic states", "method": {"name": "r²SCAN, with Löwdin's projections of the states", "program": "our DFT code", "known_error": "In our tests on 61 crystals, our DFT code and VASP agreed within 0.05 eV on a centre and 1 point on a share nine times in ten, but another choice of orbitals often changes a share by 10 to 60% of itself, and typically moves a centre by 0.1 eV, or by 0.3 for an early metal's d and 0.7 for a metal's p."}, "notes": ["Our DFT code projects the states on free atoms' orbitals, made orthogonal by Löwdin's method, and our own script averages over energy, so counts and shares are approximate.", "A shell's centre is the mean energy of the middle 80% of its filled states, over all its element's atoms, and its marks are the means around their 10% and 90% points. Its count includes its share of the bonds, so a formally empty shell has one too.", "Energies are from the valence-band top, and states are counted down to −12 eV, or −17 for Pb 6s, Pb 6p, Ce 5d, Si 3p and S 3p. A shell may have gaps between its marks, so its centre is a mean and needn't be a level. Weight in a distant band can pull a mark far out, and the centre too.", "The shares of the highest filled and the lowest empty state are means over any states that are degenerate with them. Those within 0.3 eV can differ, since a flatter band nearby can outweigh that state.", "The rest of the states lies in shells that aren't named, such as most elements' outer s, or in no orbital, as between the atoms. Most metals' empty p shells aren't projected on, so their neighbours' counts and shares take in part of that weight.", "The d shell of Ce is wide enough to take in part of the neighbours' states, so its weight in the filled states can be too high.", "These states are calculated without spin–orbit coupling, which would split Ce 4f and Pb 6p.", "The remaining notes are on the crystal's structure and ground state.", "r²SCAN leaves the 4f electron of trivalent Ce at the Fermi level, which can make an insulator a metal. A partly filled 4f shell has several states in r²SCAN, and a calculation can end in one that is up to 0.1 eV per atom above the lowest.", "r²SCAN can choose the wrong magnetic order, or give one to a crystal that really has none."], "caution": "The crystal's structure or ground state is in some doubt; see the notes after the results.", "structure": {"cell": {"a": 15.552, "b": 9.143, "c": 10.237, "beta": 118.94}, "sites": [["Pb", "4a", 0, 0.0816, 0], ["Ce", "4a", 0.1644, 0.4398, 0.4885], ["Ce", "4a", 0.3197, 0.0969, 0.9928], ["Si", "4a", 0.074, 0.2653, 0.722], ["Si", "4a", 0.2522, 0.2381, 0.263], ["S", "4a", 0.092, 0.0557, 0.8196], ["S", "4a", 0.109, 0.3259, 0.1764], ["S", "4a", 0.2192, 0.3484, 0.7981], ["S", "4a", 0.2508, 0.0187, 0.1949], ["S", "4a", 0.3215, 0.2404, 0.5003], ["S", "4a", 0.327, 0.3677, 0.1768], ["S", "4a", 0.4947, 0.0941, 0.289], ["S", "4a", 0.4981, 0.2365, 0.9844]], "relaxed_in": "r²SCAN", "starting_structure": "a guess, made by putting other elements into another crystal's structure, and relaxing or resizing it with learned potentials"}, "values": {"filled_shells": {"Pb 6s": {"electrons_per_atom": 2.0, "centre_eV": -7.74, "lower_mark_eV": -9.1, "upper_mark_eV": -2.3}, "Pb 6p": {"electrons_per_atom": 1.4, "centre_eV": null, "lower_mark_eV": null, "upper_mark_eV": -2.0}, "Ce 5d": {"electrons_per_atom": 1.6, "centre_eV": null, "lower_mark_eV": null, "upper_mark_eV": -1.9}, "Ce 4f": {"electrons_per_atom": 1.2, "centre_eV": -0.24, "lower_mark_eV": -2.2, "upper_mark_eV": 0.0}, "Si 3p": {"electrons_per_atom": 2.2, "centre_eV": null, "lower_mark_eV": null, "upper_mark_eV": -4.0}, "S 3p": {"electrons_per_atom": 4.6, "centre_eV": -3.16, "lower_mark_eV": -5.8, "upper_mark_eV": -1.6}}, "shares_within_0.3_eV_of_the_valence_band_top_percent": {"Ce 4f": 98, "S 3p": 1}, "shares_within_0.3_eV_of_the_conduction_band_bottom_percent": {"Ce 4f": 96, "S 3p": 1, "Ce 5d": 1, "the rest": 1}, "shares_of_the_highest_filled_state_percent": {"Ce 4f": 97, "S 3p": 2}, "shares_of_the_lowest_empty_state_percent": {"Ce 4f": 97, "Ce 5d": 1, "Pb 6p": 1, "S 3p": 1, "the rest": 1}}, "ground_state": {"method": "r²SCAN", "program": "our DFT code", "energy_above_hull_meV_per_atom": 0, "magnetic_order": "antiferromagnetic", "kind_of_order_is_decided_in_this_method": false}, "notes_on_the_results": {"notes": ["Part of Pb 6p lies far down, among the s bands, which pull its lower mark down to −12.3 eV, and can pull its centre too, which comes out at −4.33 eV, so neither is given as a value.", "Part of Ce 5d lies far down, among the s bands, which pull its lower mark down to −12.7 eV, and can pull its centre too, which comes out at −4.31 eV, so neither is given as a value.", "Part of Si 3p lies far down, among the s bands, which pull its lower mark down to −13.3 eV, and can pull its centre too, which comes out at −7.68 eV, so neither is given as a value.", "The remaining notes are on the crystal's structure and ground state.", "The magnetic order is undecided, since the lowest states are too close to rank with confidence.", "Beside the open 4f shell of trivalent Ce, the gap in r²SCAN usually opens at the 4f levels, and one of this size was typically a third of HSE06's in our tests."]}, "run_times": {"this_property": ["Our DFT code, r²SCAN single point with density of states (26 atoms, 4×4×4 k-mesh, 448-point k-mesh for the density of states, spin-polarised): 22 min on 32 vCPUs (Intel Xeon)."]}}